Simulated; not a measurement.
{"formula": "La5NiSn2", "space_group": "Pbam", "property": "orbital make-up of the electronic states", "method": {"name": "r²SCAN, with Löwdin's projections of the states", "program": "our DFT code", "known_error": "In our tests on 61 crystals, our DFT code and VASP agreed within 0.05 eV on a centre and 1 point on a share nine times in ten, but another choice of orbitals often changes a share by 10 to 60% of itself, and typically moves a centre by 0.1 eV, or by 0.3 for an early metal's d and 0.7 for a metal's p."}, "notes": ["Our DFT code projects the states on free atoms' orbitals, made orthogonal by Löwdin's method, and our own script averages over energy, so counts and shares are approximate.", "A shell's centre is the mean energy of the middle 80% of its filled states, over all its element's atoms, and its marks are the means around their 10% and 90% points. Its count includes its share of the bonds, so a formally empty shell has one too.", "Energies are from the Fermi level, and states are counted down to −12 eV, or −17 for La 5d, Sn 5s and Sn 5p. A shell may have gaps between its marks, so its centre is a mean and needn't be a level. Weight in a distant band can pull a mark far out, and the centre too.", "Densities of states are of both spins, and are converged to about 5%, except beside narrow peaks and in dips. Those at the Fermi level are averaged over about 0.1 eV, so beside a steep edge they take in its tail.", "The rest of the states lies in shells that aren't named, such as most elements' outer s, or in no orbital, as between the atoms. Most metals' empty p shells aren't projected on, so their neighbours' counts and shares take in part of that weight.", "The d shell of La is wide enough to take in part of the neighbours' states, so its weight in the filled states and at the Fermi level can be too high.", "The f shell of La is empty in the free atom, so its count is mixed in from other states, and its weight in the filled states and at the Fermi level depends much on the projection.", "These states are calculated without spin–orbit coupling, which would split Sn 5p."], "caution": "The crystal's structure or ground state is in some doubt; see the notes after the results.", "values": {"filled_shells": {"La 5d": {"electrons_per_atom": 2.2, "centre_eV": -1.41, "lower_mark_eV": -4.0, "upper_mark_eV": -0.2}, "La 4f": {"electrons_per_atom": 0.1, "centre_eV": -1.18, "lower_mark_eV": -2.8, "upper_mark_eV": -0.2}, "Ni 3d": {"electrons_per_atom": 8.8, "centre_eV": -2.07, "lower_mark_eV": -2.3, "upper_mark_eV": -1.7}, "Sn 5s": {"electrons_per_atom": 1.4, "centre_eV": -6.89, "lower_mark_eV": -7.2, "upper_mark_eV": -6.2}, "Sn 5p": {"electrons_per_atom": 3.0, "centre_eV": -1.52, "lower_mark_eV": -2.5, "upper_mark_eV": -0.7}}, "states_at_the_fermi_level_per_eV_per_atom": 0.67, "mean_states_per_eV_per_atom_in_ranges_from_the_fermi_level": {"−1.5 to 0 eV": 0.91, "−0.3 to 0 eV": 1.06, "0 to 0.3 eV": 0.72, "0 to 1.5 eV": 1.08}, "shares_at_the_fermi_level_percent": {"La 5d": 68, "Sn 5p": 7, "La 4f": 5, "Ni 3d": 5, "the rest": 15}, "states_at_the_fermi_level_per_eV_per_atom_of_its_element": {"La 5d": 0.73, "La 4f": 0.056, "Ni 3d": 0.27, "Sn 5s": 0.005, "Sn 5p": 0.19}}, "structure": {"cell": {"a": 8.282, "b": 13.009, "c": 4.723}, "sites": [["La", "2a", 0, 0, 0], ["La", "4g", 0.1464, 0.2921, 0], ["La", "4h", 0.1732, 0.5609, 0.5], ["Ni", "2c", 0, 0.5, 0], ["Sn", "4h", 0.0704, 0.8302, 0.5]], "relaxed_in": "r²SCAN", "starting_structure": "a guess, made by putting other elements into another crystal's structure, and relaxing or resizing it with learned potentials"}, "ground_state": {"method": "r²SCAN", "program": "our DFT code", "energy_above_hull_meV_per_atom": 0, "magnetic_order": "none", "kind_of_order_is_decided_in_this_method": false}, "notes_on_the_results": {"notes": ["Within 1.5 eV of the Fermi level the density of states, per eV and atom and averaged over about 0.1 eV, is highest (1.57) at +0.70 eV. Within 1.5 eV of the Fermi level it is lowest (0.61) at +0.05 eV.", "The remaining notes are on the crystal's structure and ground state.", "The magnetic order is undecided, since the lowest states are too close to rank with confidence."]}, "run_times": {"this_property": ["Our DFT code, r²SCAN single point with density of states (16 atoms, 120 k-points, 560-point k-mesh for the density of states): 75 s on 16 vCPUs (AMD EPYC)."]}}